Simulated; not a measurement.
{"formula": "Cs2CuF4", "space_group": "Cmce", "property": "magnetic ground state among collinear orders", "method": {"name": "r²SCAN", "program": "dft", "known_error": "On insulators without a U in our tests, it told rightly whether a magnet has a net moment or is an antiferromagnet in 124 of 135, missed measured ordered moments by 0.4 μB on average, and gave an order to 9 of 22 that really have none. Its competing phases and elements may have used any of our builds. Put on one zero, their energies agreed within 0.13 meV per atom in nine of ten, but about one magnetic run in fifty ended in another state."}, "notes": ["The moments are spins alone, and a site's is that within a sphere whose radius is about 0.4 of its atom's shortest bond.", "A label such as F1 counts that element's sites, in the structure's order."], "caution": "Some of these results are doubtful; see the notes after them.", "structure": {"cell": {"a": 14.016, "b": 6.243, "c": 6.243}, "sites": [["Cs", "8d", 0.3556, 0, 0], ["Cu", "4a", 0, 0, 0], ["F", "8d", 0.1368, 0, 0], ["F", "8f", 0, 0.2158, 0.2158]], "relaxed_in": "r²SCAN", "starting_structure": "a guess, made by putting other elements into another crystal's structure, and relaxing or resizing it with learned potentials"}, "values": {"magnetic_order": "ferromagnetic", "kind_of_order_is_decided_in_this_method": false, "net_moment_μB_per_formula_unit": 1.0, "magnetisation_T": 0.085, "site_moments_μB": {"Cu": 0.75, "F1": 0.06, "F2": 0.06}, "list_of_orders": [{"order": "parallel spins", "energy_meV_per_magnetic_atom": 0}, {"order": "spins opposed in none of the Cu–Cu pairs at 4.41 Å and all at 7.67 Å", "energy_meV_per_magnetic_atom": 0.0}, {"order": "spins opposed in 1/4 of the Cu–Cu pairs at 4.41 Å and 1/4 at 7.67 Å", "energy_meV_per_magnetic_atom": 2.7}, {"order": "spins opposed in half of the Cu–Cu pairs at 4.41 Å and none at 7.67 Å", "energy_meV_per_magnetic_atom": 5.4}, {"order": "spins opposed in all of the Cu–Cu pairs at 4.41 Å and all at 7.67 Å", "energy_meV_per_magnetic_atom": 11.4}]}, "ground_state": {"method": "r²SCAN", "program": "dft", "energy_above_hull_meV_per_atom": 0}, "notes_on_the_results": {"notes": ["By their coarse meshes of k-points, the list's energies can be several meV off.", "The magnetic order is undecided, since the lowest states are too close to rank with confidence. One of them has opposed spins and no net moment, and the values are for another.", "This is the lowest state found from ten collinear starts. The list's distances and energies, per Cu, are from rougher runs with fewer k-points, on the structure relaxed from parallel spins. With the full k-points, and relaxed only where that promised a gain, the best other state lies within 0.1 meV per Cu of it. In the rougher runs, an opposed order at +2.7 meV per Cu has a gap in r²SCAN that is 0.06 eV narrower than parallel spins'. The list leaves out further states, from +5.4 up.", "Without a U, the gap in r²SCAN of a compound with moments on an open d shell can be several times too narrow."]}}